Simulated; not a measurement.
{"formula": "Sc2P3N7", "space_group": "P-42_1m", "property": "orbital make-up of the electronic states", "method": {"name": "r²SCAN, with Löwdin's projections of the states", "program": "our DFT code", "known_error": "In our tests on 61 crystals, our DFT code and VASP agreed within 0.05 eV on a centre and 1 point on a share nine times in ten, but another choice of orbitals often changes a share by 10 to 60% of itself, and typically moves a centre by 0.1 eV, or by 0.3 for an early metal's d and 0.7 for a metal's p."}, "notes": ["Our DFT code projects the states on free atoms' orbitals, made orthogonal by Löwdin's method, and our own script averages over energy, so counts and shares are approximate.", "A shell's centre is the mean energy of the middle 80% of its filled states, over all its element's atoms, and its marks are the means around their 10% and 90% points. Its count includes its share of the bonds, so a formally empty shell has one too.", "What a shell has below the lowest energy that is counted, as in the 2s bands of N, O and F, is left out, so its count can be short.", "Energies are from the valence-band top, and states are counted down to −12 eV. A shell may have gaps between its marks, so its centre is a mean and needn't be a level. Weight in a distant band can pull a mark far out, and the centre too.", "The shares of the highest filled and the lowest empty state are means over any states that are degenerate with them. Those within 0.3 eV can differ, since a flatter band nearby can outweigh that state.", "The rest of the states lies in shells that aren't named, such as most elements' outer s, or in no orbital, as between the atoms. Most metals' empty p shells aren't projected on, so their neighbours' counts and shares take in part of that weight.", "The d shell of Sc is wide enough to take in part of the neighbours' states, so its weight in the filled states can be too high.", "The remaining notes are on the crystal's structure and ground state.", "The gap in r²SCAN is typically 20 to 30% too narrow, by our tests."], "values": {"filled_shells": {"Sc 3d": {"electrons_per_atom": 1.3, "centre_eV": -2.59, "lower_mark_eV": -5.9, "upper_mark_eV": -0.8}, "P 3p": {"electrons_per_atom": 1.4, "centre_eV": -6.43, "lower_mark_eV": -10.0, "upper_mark_eV": -3.2}, "N 2p": {"electrons_per_atom": 4.3, "centre_eV": -3.33, "lower_mark_eV": -7.7, "upper_mark_eV": -0.7}}, "shares_within_0.3_eV_of_the_valence_band_top_percent": {"N 2p": 90, "Sc 3d": 6, "P 3p": 1, "the rest": 3}, "shares_within_0.3_eV_of_the_conduction_band_bottom_percent": {"Sc 3d": 80, "N 2p": 5, "P 3p": 1, "the rest": 14}, "shares_of_the_highest_filled_state_percent": {"N 2p": 94, "Sc 3d": 2, "P 3p": 1, "the rest": 3}, "shares_of_the_lowest_empty_state_percent": {"Sc 3d": 76, "N 2p": 4, "the rest": 19}}, "structure": {"cell": {"a": 7.218, "c": 4.793}, "sites": [["Sc", "4e", 0.1567, 0.6567, 0.4794], ["P", "2a", 0, 0, 0], ["P", "4e", 0.3562, 0.8562, 0.0384], ["N", "2c", 0, 0.5, 0.8105], ["N", "4e", 0.359, 0.859, 0.7095], ["N", "8f", 0.0901, 0.1597, 0.801]], "relaxed_in": "r²SCAN", "starting_structure": "a guess, made by putting other elements into another crystal's structure, and relaxing or resizing it with learned potentials"}, "ground_state": {"method": "r²SCAN", "program": "our DFT code", "energy_above_hull_meV_per_atom": 0, "magnetic_order": "none"}, "run_times": {"this_property": ["Our DFT code, r²SCAN single point with density of states (24 atoms, 96 k-points, 768-point k-mesh for the density of states): 42 s on 16 vCPUs (AMD EPYC)."]}}